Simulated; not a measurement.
{"material": "Fm-3m HfO₂(111) on Pmn2₁ Cu₃AsS₄(010)", "family": "junctions of semiconductors and insulators", "design": {"substrate": "Cu3AsS4", "film": "HfO2 Fm-3m", "fit": 1}, "method": "One abrupt interface between two stoichiometric slabs in vacuum, at 0 K, with the film strained to the substrate. Indices are on the axes of each space group's standard setting. Each crystal was relaxed beforehand in r²SCAN+rVV10 in VASP. The learned potential PET-MAD ranked its faces and endings, and with D3 chose the arrangement, and but for magnetic metals and some other magnets set the film's thinning and inner displacements and each slab's far face, which DFT holds as they are. r²SCAN+rVV10 in our DFT code (PAW, 480 eV, dipole correction) relaxed up to 6 Å on each side of the interface, and the same atoms of each slab alone, for up to three pairs of endings. The values are those of the pair with the highest work of separation less the cost of its two cuts, which is the potential's less what the bare slabs gain in DFT. Band edges are those of the unstrained bulk crystals in HSE06, plus any spin–orbit shift from r²SCAN in VASP, lined up by the atoms' potentials in each slab's middle, and followed to the interface along any field there.", "check_against_measurements": {"summary": "The valence offsets were compared with published measurements on 103 pairs, whatever face was measured, and the conduction offsets on 40, many of them derived from measured gaps. They were 0.91 and 0.93 eV off (root mean square). Half of the valence offsets were within 0.38 eV, but 19 missed by over 1 eV, and the worst by 3.9 eV. Sorted afterwards, those with a face that is said to be made neutral by a partly filled plane, or with a warning of a field, did no better than predicting no change, and those with a gap of over 6 eV were about 1.2 eV off. The work and the dipole are unchecked. About a fifth of the library was added after this comparison: most of its magnets, ordered alloys and semimetals, every crystal of over 24 atoms, and those with Pr, Nd or a noble gas.", "properties": {"valence offset": {"bar": "missed, with a mean error in a change of 0.92 eV, against a bar of 0.35 and 1.76 for predicting no change", "least_change_taken_as_resolved": "0.95 eV"}, "conduction offset": {"bar": "missed, with a mean error in a change of 0.70 eV, against a bar of 0.35 and 1.42 for predicting no change", "least_change_taken_as_resolved": "0.95 eV"}}}, "known_limit": "Our DFT code often warns that a k-mesh, which is shifted off Γ, lacks the crystal's symmetry. For 107 bulk crystals with that warning, the HSE06 gaps were within 0.1 eV of VASP's. Its effect on the slabs is untested.", "warnings": ["Nothing tests how far the two crystals would react in time, or whether this interface could be grown. Other faces, endings or oxygen contents can give very different values."], "substrate": {"formula": "Cu3AsS4", "space_group": "Pmn2_1", "lattice_lengths_A": [7.335, 6.383, 6.107], "face": "(010)", "cells_in_the_ending": 1, "outer_planes_before_relaxing": "Cu₂S₂, CuAsS₂ at 1.1 Å", "on_the_relaxed_bare_face": "each element's outermost atom lies at a depth of 0.0 Å for S, 0.7 Å for Cu and 1.1 Å for As", "hse06_gap_eV": 0.97, "r2scan_rvv10_gap_without_spin_orbit_coupling_eV": 0.2, "spin_orbit_coupling_included": true, "bare_ionisation_energy_eV": 5.6, "bare_electron_affinity_eV": 4.63}, "film": {"formula": "HfO2", "space_group": "Fm-3m", "lattice_lengths_A": [5.038, 5.038, 5.038], "face": "(111)", "cells_in_the_ending": 1, "outer_planes_before_relaxing": "O, Hf at 0.7 Å, O at 1.5 Å, O at 2.9 Å", "on_the_relaxed_bare_face": "each element's outermost atom lies at a depth of 0.0 Å for O and 0.8 Å for Hf", "note": "The lattice lengths are the unstrained crystal's, and the bare levels the strained film's.", "hse06_gap_eV": 5.43, "r2scan_rvv10_gap_without_spin_orbit_coupling_eV": 4.29, "spin_orbit_coupling_included": true, "bare_ionisation_energy_eV": 7.92, "bare_electron_affinity_eV": 2.49}, "fit": "4 cells of HfO₂(111) on 1 of Cu₃AsS₄(010), with [1-21] along [001], in 44.8 Å² and 148 atoms; the film is strained by +2.9% and −1.0% in the plane and −0.9% along its normal", "values": {"valence_offset_eV": -2.57, "conduction_offset_eV": 1.89, "work_of_separation_J_per_m2": 0.74, "shortest_distance_across_A": 2.07, "interface_dipole_eV": -0.25, "alignment": "straddling (type I), with the lower conduction edge in Cu₃AsS₄ and the higher valence edge in Cu₃AsS₄"}, "standard_errors": {}, "definitions": {"valence_offset_eV": "The film's valence edge less the substrate's.", "conduction_offset_eV": "The film's conduction edge less the substrate's.", "work_of_separation_J_per_m2": "The energy to part the interface into two relaxed slabs, with the film still strained.", "shortest_distance_across_A": "The shortest distance between an atom of the substrate and one of the film.", "interface_dipole_eV": "How far joining raises the film's levels against the substrate's, from where a common vacuum level puts them."}, "search": ["the learned potential PET-MAD, with D3's dispersion, relaxed 32 placings, and has a work of separation of 0.82 J/m² for this one", "Cu₃AsS₄ ends, before relaxing and in one cell of its face, in Cu₂S₂, CuAsS₂ at 1.1 Å", "HfO₂ ends, before relaxing and in one cell of its face, in O, Hf at 0.7 Å, O at 1.5 Å, O at 2.9 Å"], "other_endings": [], "bonding": "shortest distance across 2.07 Å (O–Cu, the film's atom first); contacts within 1.17 times their covalent radii and 0.7 Å of both atoms' shortest: O–Cu 4.5 per nm² at 2.07 Å, Hf–S 4.5 per nm² at 2.87 Å", "structure": {"cell_A": [[6.107, 0.0, 0.0], [0.0, 7.335, 0.0], [0.0, 0.0, 57.6]], "symbols": "S S Cu Cu S As Cu S S Cu As S Cu Cu S S S S Cu Cu S As Cu S S Cu As S Cu Cu S S S S Cu Cu S As Cu S S Cu As S Cu Cu S S S S Cu Cu S As Cu S S Cu As S Cu Cu S S O Hf O O Hf O O Hf O O Hf O O Hf O O Hf O O Hf O O Hf O O Hf O O Hf O O Hf O O Hf O O Hf O O Hf O O Hf O O Hf O O Hf O O Hf O O Hf O O Hf O O Hf O O Hf O O Hf O O Hf O O Hf O O Hf O O Hf O O Hf O", "substrate_atoms": 64, "positions_from_the_learned_potential_A": [[0.67, 1.86, 6.62], [0.67, 5.47, 6.62], [2.73, 1.77, 7.33], [2.73, 5.55, 7.33], [3.82, 3.66, 7.59], [6.08, 3.66, 7.7], [0.08, 7.33, 7.83], [3.88, 7.33, 7.93], [0.75, 3.67, 9.82], [3.03, 3.67, 9.77], [3.04, 7.33, 10.01], [0.8, 7.33, 10.0], [6.06, 1.87, 10.94], [6.06, 5.47, 10.94], [3.81, 1.86, 11.0], [3.8, 5.47, 11.0], [0.75, 1.84, 13.07], [0.75, 5.5, 13.07], [3.01, 1.82, 13.13], [3.01, 5.51, 13.13], [3.87, 3.67, 14.11], [0.0, 3.67, 14.14], [6.1, 0.0, 14.21], [3.83, 0.0, 14.22], [0.78, 3.67, 16.23], [3.05, 3.67, 16.24], [3.06, 0.0, 16.31], [0.82, 0.0, 16.34], [6.06, 1.85, 17.32], [6.06, 5.49, 17.32], [3.81, 1.83, 17.38], [3.81, 5.51, 17.38], [0.75, 1.84, 19.45], [0.75, 5.5, 19.45], [3.01, 1.82, 19.51], [3.01, 5.51, 19.51], [3.87, 3.67, 20.5], [0.0, 3.67, 20.52], [6.1, 0.0, 20.6], [3.83, 0.0, 20.6], [0.78, 3.67, 22.61], [3.05, 3.67, 22.62], [3.06, 0.0, 22.69], [0.82, 0.0, 22.72], [6.06, 1.85, 23.7], [6.06, 5.49, 23.7], [3.81, 1.83, 23.76], [3.81, 5.51, 23.76], [0.74, 1.84, 25.85], [0.74, 5.5, 25.84], [2.99, 1.8, 25.88], [2.99, 5.54, 25.88], [3.85, 3.67, 26.78], [6.08, 3.67, 26.91], [6.1, 0.0, 27.0], [3.83, 0.0, 26.97], [0.76, 3.67, 29.01], [3.01, 3.67, 28.87], [3.06, 0.0, 29.06], [0.82, 0.0, 29.14], [6.06, 1.86, 30.04], [6.06, 5.48, 30.05], [3.79, 1.86, 30.0], [3.79, 5.48, 30.0], [2.34, 1.84, 50.98], [4.31, 1.83, 50.2], [3.35, 3.67, 49.48], [4.3, 1.84, 48.08], [3.29, 3.67, 47.35], [2.27, 1.84, 46.64], [3.23, 3.67, 45.17], [2.23, 1.84, 44.46], [4.27, 1.84, 43.74], [2.22, 1.84, 42.29], [4.26, 1.84, 41.58], [3.26, 3.67, 40.86], [4.25, 1.84, 39.41], [3.25, 3.67, 38.69], [2.24, 1.84, 37.98], [3.24, 3.67, 36.52], [2.19, 1.84, 35.82], [4.16, 1.82, 35.0], [2.02, 1.83, 33.64], [4.17, 1.83, 32.89], [3.18, 3.67, 32.3], [2.34, 5.51, 50.98], [4.31, 5.5, 50.2], [3.35, 0.0, 49.48], [4.3, 5.5, 48.08], [3.29, 0.0, 47.35], [2.27, 5.5, 46.64], [3.23, 0.0, 45.17], [2.23, 5.51, 44.46], [4.27, 5.5, 43.74], [2.22, 5.5, 42.29], [4.26, 5.51, 41.58], [3.26, 0.0, 40.86], [4.25, 5.5, 39.41], [3.25, 0.0, 38.69], [2.24, 5.5, 37.98], [3.24, 0.0, 36.54], [2.2, 5.5, 35.82], [4.16, 5.53, 35.0], [2.02, 5.5, 33.64], [4.17, 5.5, 32.89], [3.17, 7.34, 32.33], [5.39, 3.67, 50.98], [1.26, 3.67, 50.2], [0.29, 5.5, 49.48], [1.25, 3.67, 48.08], [0.24, 5.5, 47.35], [5.33, 3.67, 46.64], [0.18, 5.5, 45.17], [5.28, 3.67, 44.46], [1.22, 3.67, 43.74], [5.27, 3.67, 42.29], [1.21, 3.67, 41.58], [0.2, 5.5, 40.86], [1.2, 3.67, 39.41], [0.19, 5.51, 38.69], [5.29, 3.67, 37.98], [0.1, 5.5, 36.47], [5.24, 3.67, 35.81], [1.23, 3.67, 35.12], [5.26, 3.68, 33.7], [1.14, 3.66, 33.02], [0.07, 5.46, 32.06], [5.39, 0.0, 50.98], [1.26, 7.33, 50.2], [0.29, 1.84, 49.48], [1.25, 0.0, 48.08], [0.24, 1.84, 47.35], [5.33, 0.0, 46.64], [0.18, 1.84, 45.17], [5.28, 0.0, 44.46], [1.22, 0.0, 43.74], [5.27, 0.0, 42.29], [1.21, 0.0, 41.58], [0.2, 1.84, 40.86], [1.2, 0.0, 39.41], [0.19, 1.84, 38.69], [5.29, 0.0, 37.98], [0.1, 1.84, 36.48], [5.22, 0.0, 35.8], [1.23, 0.0, 35.13], [5.29, 0.01, 33.65], [1.17, 7.32, 33.03], [0.06, 1.9, 32.05]], "relaxed_positions_A": [[0.67, 1.86, 6.62], [0.67, 5.47, 6.62], [2.73, 1.77, 7.33], [2.73, 5.55, 7.33], [3.82, 3.66, 7.59], [6.08, 3.66, 7.7], [0.08, 7.33, 7.83], [3.88, 7.33, 7.93], [0.75, 3.67, 9.82], [3.03, 3.67, 9.77], [3.04, 7.33, 10.01], [0.8, 7.33, 10.0], [6.06, 1.87, 10.94], [6.06, 5.47, 10.94], [3.81, 1.86, 11.0], [3.8, 5.47, 11.0], [0.75, 1.84, 13.07], [0.75, 5.5, 13.07], [3.01, 1.82, 13.13], [3.01, 5.51, 13.13], [3.87, 3.67, 14.11], [0.0, 3.67, 14.14], [6.1, 0.0, 14.21], [3.83, 0.0, 14.22], [0.78, 3.67, 16.23], [3.05, 3.67, 16.24], [3.06, 0.0, 16.31], [0.82, 0.0, 16.34], [6.06, 1.85, 17.32], [6.06, 5.49, 17.32], [3.81, 1.83, 17.38], [3.81, 5.51, 17.38], [0.75, 1.84, 19.45], [0.75, 5.5, 19.45], [3.01, 1.82, 19.51], [3.01, 5.51, 19.51], [3.87, 3.67, 20.5], [0.0, 3.67, 20.52], [6.1, 0.0, 20.6], [3.83, 0.0, 20.6], [0.78, 3.67, 22.61], [3.05, 3.67, 22.62], [3.06, 0.0, 22.69], [0.82, 0.0, 22.72], [6.06, 1.85, 23.7], [6.06, 5.49, 23.7], [3.81, 1.83, 23.76], [3.81, 5.51, 23.76], [0.74, 1.83, 25.85], [0.74, 5.51, 25.85], [2.99, 1.79, 25.89], [2.99, 5.54, 25.89], [3.86, 3.67, 26.78], [6.09, 3.67, 26.91], [6.11, 0.0, 27.01], [3.83, 0.0, 26.99], [0.8, 3.67, 29.02], [3.04, 3.67, 28.87], [3.06, 0.0, 29.08], [0.82, 0.0, 29.16], [6.03, 1.88, 30.01], [6.03, 5.46, 30.01], [3.79, 1.88, 30.03], [3.79, 5.46, 30.03], [2.35, 1.84, 50.99], [4.32, 1.83, 50.2], [3.36, 3.67, 49.48], [4.31, 1.83, 48.08], [3.3, 3.67, 47.35], [2.29, 1.83, 46.64], [3.25, 3.67, 45.17], [2.24, 1.84, 44.46], [4.29, 1.84, 43.75], [2.23, 1.84, 42.29], [4.27, 1.84, 41.58], [3.27, 3.67, 40.86], [4.26, 1.84, 39.41], [3.26, 3.67, 38.7], [2.25, 1.84, 37.98], [3.25, 3.67, 36.54], [2.2, 1.84, 35.8], [4.17, 1.82, 35.01], [2.02, 1.83, 33.65], [4.18, 1.83, 32.87], [3.19, 3.67, 32.34], [2.35, 5.5, 50.99], [4.32, 5.5, 50.2], [3.36, 0.0, 49.48], [4.31, 5.5, 48.08], [3.3, -0.0, 47.35], [2.29, 5.5, 46.64], [3.25, 0.0, 45.17], [2.24, 5.5, 44.46], [4.29, 5.5, 43.75], [2.23, 5.5, 42.29], [4.27, 5.5, 41.58], [3.27, 0.0, 40.86], [4.26, 5.5, 39.41], [3.26, 0.0, 38.7], [2.25, 5.5, 37.98], [3.25, 0.0, 36.55], [2.2, 5.5, 35.8], [4.17, 5.52, 35.01], [2.02, 5.5, 33.65], [4.18, 5.5, 32.87], [3.19, 7.34, 32.36], [5.4, 3.67, 50.99], [1.27, 3.66, 50.2], [0.3, 5.5, 49.48], [1.26, 3.67, 48.08], [0.25, 5.5, 47.35], [5.34, 3.67, 46.64], [0.19, 5.5, 45.17], [5.29, 3.67, 44.46], [1.23, 3.67, 43.75], [5.28, 3.67, 42.29], [1.22, 3.67, 41.58], [0.21, 5.5, 40.86], [1.21, 3.67, 39.41], [0.2, 5.5, 38.7], [5.3, 3.67, 37.98], [0.11, 5.5, 36.48], [5.24, 3.67, 35.8], [1.24, 3.67, 35.13], [5.28, 3.67, 33.71], [1.14, 3.66, 33.01], [0.07, 5.46, 32.08], [5.4, 0.0, 50.99], [1.27, 7.33, 50.2], [0.3, 1.83, 49.48], [1.26, -0.0, 48.08], [0.25, 1.83, 47.35], [5.34, -0.0, 46.64], [0.19, 1.84, 45.17], [5.29, 0.0, 44.46], [1.23, 0.0, 43.75], [5.28, 0.0, 42.29], [1.22, 0.0, 41.58], [0.21, 1.84, 40.86], [1.21, 0.0, 39.41], [0.2, 1.84, 38.7], [5.3, 0.0, 37.98], [0.11, 1.84, 36.48], [5.23, 0.0, 35.79], [1.24, -0.0, 35.14], [5.3, 0.01, 33.67], [1.17, 7.33, 33.02], [0.06, 1.89, 32.07]], "largest_force_eV_per_A": 0.031}, "run_times": ["structure search with the learned potential PET-MAD and D3 (148 atoms): 285 s on 16 vCPUs (AMD EPYC).", "r²SCAN+rVV10 potentials and edges of a bulk crystal in our DFT code, 2 runs (3 to 16 atoms): 7 to 9 s each on 16 vCPUs (AMD EPYC, Intel Xeon).", "HSE06 band edges of a bulk crystal in our DFT code, 2 runs (3 to 16 atoms): 8 to 26 s each on 16 vCPUs (Intel Xeon).", "r²SCAN+rVV10 relaxation of a slab in our DFT code, 3 runs (64 to 148 atoms): 86 to 915 s each on 16 vCPUs (AMD EPYC, Intel Xeon).", "r²SCAN+rVV10 single point of a slab in our DFT code, 3 runs (64 to 148 atoms): 118 to 560 s each on 16 vCPUs (Intel Xeon)."]}